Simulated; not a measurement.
{"formula": "Fr2AgGaCl6", "space_group": "Fm-3m", "property": "relaxed structure and formation energy", "method": {"name": "r²SCAN+rVV10", "program": "dft", "known_error": "On compounds with a large volume per atom in our tests, it missed measured formation enthalpies by 0.06 eV per atom and volumes by 1.7% on average."}, "notes": ["A learned potential took the relaxation's first steps, and DFT finished it. No distortion of lower symmetry was looked for, except any that an order of spins or orbitals brings, so the crystal may be unstable against one.", "The values with spin–orbit coupling rest on a further run, with no atom moved. All the others leave it out.", "The hull is built from a list of measured and predicted phases of these elements, in the same method. Most of those were relaxed by a learned potential and then loosely by DFT, which in a few left the potential's cell as it was.", "Our list of phases has no other structure of this formula, so none was compared.", "Nearly all the compounds of Fr from which the hull is built are copies of like elements' compounds, so a missing competing phase is likelier than usual.", "Francium has no stable isotope, so this crystal is radioactive.", "r²SCAN+rVV10 puts Cu's and Ag's filled d levels too high, so such a compound's gap is typically 1 to 2 eV too narrow, and can close."], "values": {"formation_energy_eV_per_atom": -1.672, "energy_above_hull_meV_per_atom": 18, "band_gap_eV": 1.47, "gap_is_direct": true, "least_direct_gap_eV": 1.47, "density_g_per_cm3": 5.15, "volume_Å3_per_atom": 26.99, "magnetic_order": "none", "formation_energy_with_spin_orbit_eV_per_atom": -1.671, "band_gap_with_spin_orbit_eV": 1.45, "least_direct_gap_with_spin_orbit_eV": 1.45, "dimensions_of_bonding": 3, "is_polar": false, "nearest_neighbours_Å": {"Ga–Cl": 2.4, "Ag–Cl": 2.73, "Fr–Cl": 3.63}, "neighbours": {"Fr": "12 Cl at 3.63 Å [FrCl₁₂ cuboctahedron]", "Ag": "6 Cl at 2.73 Å [AgCl₆ octahedron]", "Ga": "6 Cl at 2.40 Å [GaCl₆ octahedron]", "Cl": "1 Ga at 2.40 Å, 1 Ag at 2.73 Å (Ga–Cl–Ag 180°) and 4 Fr at 3.63 Å"}, "lowest_mixture_of_other_formulas": [{"formula": "FrGaCl4", "space_group": "Pnma", "share_of_atoms": 0.6, "formation_energy_eV_per_atom": -1.826, "structure_is_by_analogy": true}, {"formula": "FrAgCl2", "space_group": "Cmcm", "share_of_atoms": 0.4, "formation_energy_eV_per_atom": -1.486, "structure_is_by_analogy": true}], "energy_above_that_mixture_meV_per_atom": 18}, "structure": {"cell": {"a": 10.258}, "sites": [["Fr", "8c", 0.25, 0.25, 0.25], ["Ag", "4a", 0, 0, 0], ["Ga", "4b", 0.5, 0.5, 0.5], ["Cl", "24e", 0.2665, 0, 0]], "relaxed_in": "r²SCAN+rVV10", "before_relaxation": {"source": "a guess, made by putting other elements into another crystal's structure, with its cell estimated from like compounds, by learned potentials and a fit to DFT's volumes", "space_group": "Fm-3m", "cell": {"a": 10.399}, "sites": [["Fr", "8c", 0.25, 0.25, 0.25], ["Ag", "4a", 0, 0, 0], ["Ga", "4b", 0.5, 0.5, 0.5], ["Cl", "24e", 0.2668, 0, 0]]}}, "notes_on_the_results": {"notes": ["Through its 6 Cl, Ag shares corners with 6 Ga. Through its 6 Cl, Ga shares corners with 6 Ag. That count leaves out Fr.", "The formation energy is relative to bcc Fr (a calculated form, as the solid has never been made), fcc Ag, α-Ga and Cl₂ molecules.", "The relaxed crystal is itself among the listed phases, one built by analogy with a form of Cs₂AgGaCl₆.", "No moments survive from a start with parallel spins.", "The band gap is direct, at Γ."]}, "run_times": {"relaxation_and_ground_state": ["The learned potential PET-MAD, first guess at the structure, which DFT may not use (10 atoms): 9 s on 4 vCPUs (AMD EPYC).", "r²SCAN+rVV10 single point, 3 runs (10 atoms): from 23 s (3×3×3 k-mesh) to 59 s (4×4×4 k-mesh, spin-polarised) on 4 vCPUs (Intel Xeon), summing to 1.8 min.", "r²SCAN+rVV10 relaxation (10 atoms, 4×4×4 k-mesh, 4 steps): 1.8 min on 4 vCPUs (Intel Xeon).", "r²SCAN+rVV10 single point with band energies, 2 runs (10 atoms, 4×4×4 k-mesh): 25 s (bands at 2 k-points) and 32 s (bands at 20 k-points) on 4 vCPUs (Intel Xeon).", "r²SCAN+rVV10+SOC single point with band energies (10 atoms, 3×3×3 k-mesh, bands at 6 k-points): 26 s on 16 vCPUs (Intel Xeon).", "Together these used 26 vCPU-minutes."]}}